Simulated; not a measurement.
{"film": "amorphous Ga–Zn oxide (Ga:Zn = 2:1)", "defect": "an added O₂ molecule", "series": "O₂ molecules in amorphous Ga–Zn oxide (Ga:Zn = 2:1), from site to site", "method": "Plane-wave PAW DFT in our DFT code, at the one k-point (¼, ¼, ¼) and at the film's own fixed lattice. r²SCAN found the structures, with the middle of a smooth cutoff at 330 eV in the searches and then at 540 eV. HSE06, DD-PBE0 and HISS are single points at those structures, at 510 eV. DD-PBE0 has 1/ε∞ = 0.313 of exact exchange, by the film's calculated ε∞, and HISS is a double range-separated hybrid. An even number of electrons was relaxed without spin, and then tested for a lower magnetic state in r²SCAN, but not in the hybrids. \"HSE06, relaxed\" is no single point, but has each structure converged again in HSE06. At each charge DFT relaxed starting structures about the site. Where a first round of those gave a form of the wanted sort, with an even number of electrons, a learned potential proposed more. The lowest form of that sort was taken, which needn't be the lowest in the cell. Where hops were searched, it then settled, step by step, into any lower minimum that it reaches with its charge kept, either over less than 0.2 eV or, if that minimum is no hop away, by a way no higher than its lowest hop. The film wasn't annealed about it. The two added O stay bonded: as a molecule at 0, a superoxide at −1 and a peroxide at −2. Unlike other even forms, the molecule was relaxed with spin, as a triplet, and has to keep at least 1.4 of its spin of 2 on its own atoms. Two separate added O may lie lower, and so may the charge −4, as two oxide ions. The first starts lay within about 3.5 Å of the chosen O, and were followed wherever they relaxed to. No dispersion correction was added, which would lower a molecule's energy in the film. Its turning and rattling are treated as harmonic vibrations, which is crude in a wide void. A hop moves the defect by over 1.5 Å, or changes which anions are bonded to each other. It keeps its charge all the way, and in r²SCAN has a barrier back of at least 0.15 eV. Ways on which the charge leaves for a band weren't aimed at, and don't count. A hop may only cross the void that it's in, and leaving that can take several times as much, so the lowest doesn't show how mobile it is. It starts beside its cell's widest void, so the barriers to leaving that are probably higher than those between narrower places. Only the triplet's moves to other voids were aimed at, and at most sites only to those in which the molecule has at least 1.6 of its spin. That shuts out narrow voids, and any where it shares its spin with the film's O. A way counts if it keeps 1.4 at every minimum, though it may have less at a saddle. Splitting, or bonding to the film's O as a singlet, may be easier. A hop's barrier is r²SCAN's highest saddle over the start, with no zero-point energy or correction for images. Where it has several, those within 0.1 eV of that one were tested too, and some lower ones, as where its prefactor is large. Its rate adds the waiting time over any of them that lengthens the wait by a quarter or more in some method. An untested one may still be the slowest. A rate is along that one way, and counts no time in any minimum but the start. A hop's end may fall further. A single hop may be undone, so these aren't the activation energies of diffusion. Climbing-image nudged elastic bands (NEBs) ran towards the likeliest neighbouring minima. A saddle was sought at each hump, and any that converged was relaxed down both sides, until saddles, or NEBs with no hump, joined the two ends, or a few rounds had run. The lowest hops found are given, with each sort of end in turn. Rates are from harmonic transition-state theory with quantum modes and no thermal expansion, times Skodje and Truhlar's tunnelling factor for a parabolic barrier. A prefactor is one saddle's rate divided by exp(−barrier/kT), so it includes the zero-point energy, which the barrier leaves out. Every method's rate has r²SCAN's prefactor, in which any other mode within 15 cm⁻¹ of zero counts as 15. The modes are the whole cell's, at the lower cutoff. Structures and charges are r²SCAN's. A way that was still unjoined after a few rounds of NEBs was dropped, unless those put it under every joined hop, in which case more were run. In, Ga and Zn count as bonded to O, F or N within 2.65, 2.35 and 2.5 Å, and to Cl within 0.35 more. Two anions are bonded within 2.1 Å, or 2.3 with Cl. A metal's count of O leaves out an added O₂. Its bond to O is broken or made if it passes that length by 0.15 Å on both sides.", "film's_making": "The film is modelled by 8 cubic, periodic and stoichiometric cells of 168 atoms, with no surface and no hydrogen of their own. A learned potential cooled each from a melt, at 10 K/ps from 1,900 to 700 K, at no pressure. r²SCAN relaxed the cells to zero pressure, though a cube keeps a shear stress of about 1 GPa, and aged them: it put a vacancy (neutral, and +2) or a proton at each O, or a hydride beside each metal atom, relaxed, undid that and relaxed again, and kept any form that was over 0.04 eV lower with no O–O or metal–metal bond. A wider search can still find lower ones. A sputtered or ALD film isn't made so, and its structure may differ.", "known_errors": "At 14 sites of seven such defects in two compositions, r²SCAN's search was repeated with about twice the starts and paths. Two, of F and Cl in an O's place, found lower starts and hadn't ended. Of the others' 14 lowest barriers, eight stayed within 0.05 eV, and six fell, by 3 to 23%, so a lower hop is often missed. Converged again in cells four times as large, in r²SCAN at the lower cutoff, 13 barriers moved by 0.06 eV (root mean square; 4% of their mean), and one of them by about 20%. Another, which moves 26 atoms, didn't converge there. At the same structures, 94 r²SCAN barriers, none of them O₂'s, differed in VASP by 0.05 eV (root mean square; 4% of their mean), and the oxide ion's by 9%. Against the RPA at the same structures, 131 barriers of F, Cl, N₂ and the oxide ion differed by 8% in r²SCAN, 4% in HSE06, 5% in DD-PBE0 and 14% in HISS (root mean squares, over their mean of 1.3 eV). These defects' prefactors weren't tested, and nor was the harmonic approximation.", "lab_check": "We know of no measured barrier or rate that is surely this defect's, so these values are unchecked.", "cell": {"atoms": "Ga48 Zn24 O96", "side_Å": 12.84, "film's_density_g/cm³": 5.08}, "site": "cell 6, site 140, an O that was chosen beside its cell's widest void", "charges": [{"charge": "0", "start": {"it_is": "a triplet O₂ molecule", "bonds": ["O–O at 1.210 Å"], "its_anions": [{"atom": "O", "its_metals_(and_how_many_O_each_has)": "Zn at 2.44 Å (3 O)", "Bader_charge_e": -0.07, "spin": 0.9}, {"atom": "O", "its_metals_(and_how_many_O_each_has)": "none", "Bader_charge_e": -0.03, "spin": 0.94}]}, "other_charges'_lowest_forms,_with_electrons_at_the_conduction_edge": {"−1": {"away_Å": 0.3, "over_this_start,_with_that_move_but_no_barrier_eV": {"r²SCAN": -0.61, "HSE06": -0.92, "DD-PBE0": -1.45, "HISS": -1.3, "HSE06, relaxed": -0.94}}, "−2": {"away_Å": 6.3, "over_this_start,_with_that_move_but_no_barrier_eV": {"r²SCAN": -1.1, "HSE06": -1.62, "DD-PBE0": -2.73, "HISS": -2.44, "HSE06, relaxed": -1.66}}}, "search": "12 relaxations at neighbouring places, 6 NEBs and 6 saddles, some of which may be the same", "hops": [{"hop": "O₂ moves to another place", "its_move_Å": 3.26, "saddles_on_the_way": 1, "film's_change": {"furthest_move": "O by 3.27 Å", "move_over_0.5_Å": "2 O"}, "saddle": {"its_unstable_mode_moves_most": "O", "bonds": ["O–O at 1.219 Å"], "its_anions": [{"atom": "O", "its_metals_(and_how_many_O_each_has)": "none", "Bader_charge_e": -0.01, "spin": 0.98}, {"atom": "O", "its_metals_(and_how_many_O_each_has)": "Zn at 2.49 Å (3 O)", "Bader_charge_e": -0.12, "spin": 0.84}], "moving_O's_metals": "Zn at 2.49 Å (3 O)", "atoms_within_3.5_Å_of_the_moving_O_xyz": "O 0.00 0.00 0.00; O 1.07 0.56 0.18; Zn 1.36 -2.07 -0.27; O -0.13 2.58 0.69; O 1.47 -1.66 1.61; O 1.98 -0.97 -1.67; O -2.26 1.35 -1.10; O -1.12 0.13 2.66; Ga 0.98 0.11 -2.72; Zn -0.71 2.57 -1.22; Ga 0.56 -0.62 2.83; Ga -1.25 1.89 1.98; O -0.78 -0.69 -2.96; O 0.67 1.89 -2.43; Ga -2.40 0.16 -2.47", "imaginary_wavenumber_cm⁻¹": 54}, "end": {"it_is": "a triplet O₂ molecule", "bonds": ["O–O at 1.210 Å"], "its_anions": [{"atom": "O", "its_metals_(and_how_many_O_each_has)": "none", "Bader_charge_e": -0.09, "spin": 0.86}, {"atom": "O", "its_metals_(and_how_many_O_each_has)": "none", "Bader_charge_e": -0.04, "spin": 0.94}]}, "end_over_the_start_eV": {"r²SCAN": 0.54, "HSE06": 0.58, "DD-PBE0": 0.58, "HISS": 0.56, "HSE06, relaxed": 0.58}, "barrier_eV": {"r²SCAN": 0.69, "HSE06": 0.74, "DD-PBE0": 0.74, "HISS": 0.75, "HSE06, relaxed": 0.74}, "barrier's_range_across_methods": {"eV": 0.06, "percent_of_their_mean": 8}, "zero-point_change_eV": 0.0, "rates": {"100 °C": {"prefactor_THz": 0.64, "log10_of_the_rate_per_second": {"r²SCAN": 2.4, "HSE06": 1.9, "DD-PBE0": 1.8, "HISS": 1.6, "HSE06, relaxed": 1.8}, "range_in_decades": 0.8}, "250 °C": {"prefactor_THz": 0.63, "log10_of_the_rate_per_second": {"r²SCAN": 5.1, "HSE06": 4.7, "DD-PBE0": 4.7, "HISS": 4.6, "HSE06, relaxed": 4.7}, "range_in_decades": 0.6}, "400 °C": {"prefactor_THz": 0.62, "log10_of_the_rate_per_second": {"r²SCAN": 6.6, "HSE06": 6.3, "DD-PBE0": 6.3, "HISS": 6.2, "HSE06, relaxed": 6.3}, "range_in_decades": 0.4}}}], "barriers_of_the_other_hops_that_were_found,_in_r²SCAN_at_the_lower_cutoff_eV": [1.45, 3.0], "notes": ["In r²SCAN, HSE06, DD-PBE0, HISS and relaxed HSE06, another charge's lowest form lies under the top of every hop that was found, so it may sooner change its charge in a film that has free electrons. Doing so in place may take more."]}], "note_on_the_runs": "A run of rough relaxations has up to four, with the time of all and the steps of the longest.", "run_times": ["rough r²SCAN relaxations of a search, in our DFT code, 3 runs (170 atoms): 836 to 2,837 s each on 8 vCPUs (AMD EPYC, Intel Xeon).", "rough r²SCAN bands, with their saddles and descents, in our DFT code, 6 runs (170 atoms): 1,250 to 12,980 s each on 8 vCPUs (AMD EPYC, AMD EPYC 9755, Intel Xeon).", "r²SCAN saddle search and single point, in our DFT code (170 atoms): 1,684 s on 16 vCPUs (Intel Xeon).", "single points in HSE06, DD-PBE0, HISS, with the search for lower states, in our DFT code, 2 runs (170 atoms): 231 to 299 s each on one H100.", "HSE06 saddle search and single point, in our DFT code (170 atoms): 119 s on one H100.", "r²SCAN relaxation and single point, in our DFT code (170 atoms): 1,510 s on 16 vCPUs (Intel Xeon).", "HSE06 relaxation and single point, in our DFT code (170 atoms): 88 s on one H100.", "the whole cell's rough r²SCAN force constants, by finite differences, in our DFT code, 2 runs (170 atoms): 288 to 296 s each on one H100."]}